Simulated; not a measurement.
{"formula": "Sr2Pb(OH)8", "space_group": "P2_1/c", "property": "orbital make-up of the electronic states", "method": {"name": "r²SCAN, with Löwdin's projections of the states", "program": "our DFT code", "known_error": "In our tests on 61 crystals, our DFT code and VASP agreed within 0.05 eV on a centre and 1 point on a share nine times in ten, but another choice of orbitals often changes a share by 10 to 60% of itself, and typically moves a centre by 0.1 eV, or by 0.3 for an early metal's d and 0.7 for a metal's p."}, "notes": ["Our DFT code projects the states on free atoms' orbitals, made orthogonal by Löwdin's method, and our own script averages over energy, so counts and shares are approximate.", "A shell's centre is the mean energy of the middle 80% of its filled states, over all its element's atoms, and its marks are the means around their 10% and 90% points. Its count includes its share of the bonds, so a formally empty shell has one too.", "What a shell has below the lowest energy that is counted, as in the 2s bands of N, O and F, is left out, so its count can be short.", "Energies are from the valence-band top, and states are counted down to −12 eV, or −17 for Pb 6s. A shell may have gaps between its marks, so its centre is a mean and needn't be a level. Weight in a distant band can pull a mark far out, and the centre too.", "The shares of the highest filled and the lowest empty state are means over any states that are degenerate with them. Those within 0.3 eV can differ, since a flatter band nearby can outweigh that state.", "The rest of the states lies in shells that aren't named, such as most elements' outer s, or in no orbital, as between the atoms. Most metals' empty p shells aren't projected on, so their neighbours' counts and shares take in part of that weight.", "The empty d shell of Sr is projected on for the shares, and not for the counts.", "The d shell of Sr is wide enough to take in part of the neighbours' states, so its weight in the filled states can be too high.", "These states are calculated without spin–orbit coupling, which would split Pb 6p.", "The remaining notes are on the crystal's structure and ground state.", "The gap in r²SCAN is typically 20 to 30% too narrow, by our tests."], "values": {"filled_shells": {"Pb 6s": {"electrons_per_atom": 0.9, "centre_eV": -7.03, "lower_mark_eV": -7.3, "upper_mark_eV": -4.8}, "Pb 6p": {"electrons_per_atom": 1.0, "centre_eV": -3.39, "lower_mark_eV": -5.5, "upper_mark_eV": -1.9}, "O 2p": {"electrons_per_atom": 5.1, "centre_eV": -1.93, "lower_mark_eV": -5.2, "upper_mark_eV": -0.2}, "H 1s": {"electrons_per_atom": 0.3, "centre_eV": -4.74, "lower_mark_eV": -6.0, "upper_mark_eV": -3.3}}, "shares_within_0.3_eV_of_the_valence_band_top_percent": {"O 2p": 95, "Sr 4d": 2, "the rest": 2}, "shares_within_0.3_eV_of_the_conduction_band_bottom_percent": {"O 2p": 38, "Pb 6s": 30, "H 1s": 4, "Sr 4d": 2, "the rest": 26}, "shares_of_the_highest_filled_state_percent": {"O 2p": 97, "Sr 4d": 1, "the rest": 2}, "shares_of_the_lowest_empty_state_percent": {"O 2p": 33, "Pb 6s": 28, "H 1s": 5, "Sr 4d": 1, "the rest": 33}}, "structure": {"cell": {"a": 6.054, "b": 11.172, "c": 6.165, "beta": 112.5}, "sites": [["Sr", "4e", 0.2785, 0.1303, 0.6039], ["Pb", "2a", 0, 0, 0], ["O", "4e", 0.024, 0.1791, 0.8635], ["O", "4e", 0.1199, 0.5617, 0.2319], ["O", "4e", 0.3652, 0.0297, 0.2487], ["O", "4e", 0.4407, 0.7245, 0.4699], ["H", "4e", 0.1361, 0.7046, 0.7388], ["H", "4e", 0.2396, 0.6242, 0.3181], ["H", "4e", 0.3601, 0.7427, 0.0647], ["H", "4e", 0.4295, 0.0871, 0.17]], "relaxed_in": "r²SCAN", "starting_structure": "a guess, made by putting other elements into another crystal's structure, and relaxing or resizing it with learned potentials"}, "ground_state": {"method": "r²SCAN", "program": "our DFT code", "energy_above_hull_meV_per_atom": 0, "magnetic_order": "none"}, "run_times": {"this_property": ["Our DFT code, r²SCAN single point with density of states, 2 runs (38 atoms, 75 k-points, 500-point k-mesh for the density of states): 42 s to 2.0 min each on 16 vCPUs.", "Of these, the runs added for the analysis of the shells (methods run: r²SCAN) used 11 vCPU-minutes.", "Of these, the runs added for the analysis of the band edges (methods run: r²SCAN) used 32 vCPU-minutes.", "A calculation may also rest on runs that weren't added for it."]}}